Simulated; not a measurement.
{"property": "segregation of a dopant, solute or vacancy to a planar fault", "host": "BN", "host_structure": "zinc-blende", "fault": "intrinsic stacking fault on (1 1 1)", "guest": "Y on a site of B, neutral", "series": ["Guests on sites of B at the intrinsic stacking fault on (1 1 1) in zinc-blende BN"], "definition": "A segregation energy is that of the cell with the guest at a site, less that with it at the reference, 10.7 Å from the fault's middle. A negative one means that the fault binds the guest. The record is for this charge alone, which needn't be the stable one.", "method": "r²SCAN, with plane waves and PAW, in a fixed periodic cell of 264 sites, in which the faults lie 23 Å apart and the guest 8.8 Å from its images. The learned potential PET-MAD, which knows no charge, relaxed 24 starts, with the guest or its neighbours pushed off each site. r²SCAN relaxed every atom, from each ideal site, shaken and without symmetry. The plane waves faded out smoothly about a cutoff of 510 eV, with Gaussian smearing of 0.01 eV, and energies are taken to zero width. The k-mesh was 3×3×1, shifted off Γ. The DFT code's search for lower electronic states ran on each final structure, and included magnetic ones. HSE06 and PBEsol repeated the main sites as single points on r²SCAN's structures, at 480 and 480 eV. The structures were scaled by 0.999 for PBEsol, which brings the pure host to that functional's own volume. There is no spin–orbit coupling, and no vibration or temperature. Neighbours are listed out to 1.91 Å, or to 1.22 times the nearest one's distance if that is more.", "known_errors": "No segregation energy has been checked against a measurement. Wider or longer cells moved ten guests' energies by 0.003 eV (3%) on average, and at most by 0.019. A search with about three times the starts, and harder shakes, changed one of 32 cases drawn at random by over 0.01 eV: an interstitial H, by 0.08. None of those guests had a lone pair.", "segregation_energy_on_the_site_nearest_the_fault's_middle_eV": {"r2SCAN": -0.988, "HSE06": -0.978, "PBEsol": -0.918}, "agreement": "The methods agree on the sign. They span 0.07, or 7% of their mean size.", "sites": [{"height_ang": 0.26, "segregation_energy_eV": {"r2SCAN": -0.988, "HSE06": -0.978, "PBEsol": -0.918}, "r2SCAN": {"without_the_guest": {"stacking": "hexagonal", "neighbours_ang": "3 N at 1.566, 1 N at 1.574", "bader_charge_e": 2.26}, "neighbours_ang": "1 N at 1.992, 3 N at 1.998", "move_off_the_site_ang": 0.01, "bader_charge_e": 1.92, "gap_on_a_mesh_that_misses_the_band_edges_eV": 5.13}}, {"height_ang": -1.84, "segregation_energy_eV": {"r2SCAN": -0.13, "HSE06": -0.125, "PBEsol": -0.104}, "r2SCAN": {"without_the_guest": {"stacking": "hexagonal", "neighbours_ang": "3 N at 1.564, 1 N at 1.575", "bader_charge_e": 2.26}, "neighbours_ang": "1 N at 1.964, 3 N at 1.983", "move_off_the_site_ang": 0.05, "bader_charge_e": 1.89, "gap_on_a_mesh_that_misses_the_band_edges_eV": 5.11}}, {"height_ang": 2.36, "segregation_energy_eV": {"r2SCAN": -0.802}, "r2SCAN": {"without_the_guest": {"stacking": "cubic", "neighbours_ang": "4 N at 1.564", "bader_charge_e": 2.27}, "neighbours_ang": "4 N at 1.994", "move_off_the_site_ang": 0.02, "bader_charge_e": 1.92, "gap_on_a_mesh_that_misses_the_band_edges_eV": 5.17}}, {"height_ang": -3.93, "segregation_energy_eV": {"r2SCAN": 0.078}, "r2SCAN": {"without_the_guest": {"stacking": "cubic", "neighbours_ang": "4 N at 1.563", "bader_charge_e": 2.26}, "neighbours_ang": "1 N at 1.969, 3 N at 1.977", "move_off_the_site_ang": 0.02, "bader_charge_e": 1.89, "gap_on_a_mesh_that_misses_the_band_edges_eV": 5.15}}, {"height_ang": -10.18, "segregation_energy_eV": {"r2SCAN": 0.0}, "r2SCAN": {"without_the_guest": {"stacking": "cubic", "neighbours_ang": "4 N at 1.563", "bader_charge_e": 2.26}, "neighbours_ang": "1 N at 1.970, 3 N at 1.979", "move_off_the_site_ang": 0.04, "bader_charge_e": 1.89, "gap_on_a_mesh_that_misses_the_band_edges_eV": 5.1}}, {"height_ang": 10.7, "role": "the reference", "stands_at_eV": 0.0, "r2SCAN": {"without_the_guest": {"stacking": "cubic", "neighbours_ang": "4 N at 1.563", "bader_charge_e": 2.26}, "neighbours_ang": "1 N at 1.970, 3 N at 1.979", "move_off_the_site_ang": 0.04, "bader_charge_e": 1.89, "gap_on_a_mesh_that_misses_the_band_edges_eV": 5.1}}], "change_in_the_fault's_energy_for_each_percent_of_those_sites_mJ_per_m2": {"about": "It's an estimate for dilute guests spread at random, with no segregation. One part sums the energies on the 4 atomic planes of B nearest the fault, and is uncertain by about 0.6, from the reference alone. The other is from the fault's own stress, as each per cent changes the lattice by +0.517%, taken as alike along all axes.", "r2SCAN": -38.2, "its_parts": {"from_the_sites": -52.3, "from_the_lattice": 14.2}}, "relaxation_volume_at_the_reference_from_the_cell's_pressure_r2SCAN_ang3": 18.3, "clean_fault_r2SCAN": {"energy_mJ_per_m2": 208, "expansion_along_the_normal_ang": 0.037, "volume_for_each_site_ang3": 5.89}, "perfect_crystal_r2SCAN": {"space_group": "F-43m (216)", "unstrained_cell_to_which_the_indices_refer": {"a_ang": 3.61, "b_ang": 3.61, "c_ang": 3.61, "alpha": 90.0, "beta": 90.0, "gamma": 90.0}, "bulk_modulus_at_fixed_shape_and_sites_GPa": 391, "unstrained_gap_eV": 5.0}, "structures_r2SCAN": {"about": "The atoms are those nearest the guest, in Å from it, with z along the fault's normal.", "cell_ang": [[7.657, -4.421, 0.0], [0.0, 8.842, 0.0], [0.0, 0.0, 22.962]], "at_a_height_of_0.26_ang": ["Y 0.000 0.000 0.000", "N 0.000 0.000 1.992", "N 0.000 1.877 -0.684", "N -1.625 -0.938 -0.684", "N 1.625 -0.938 -0.684", "N 0.000 0.000 -2.576", "B 1.275 2.311 -0.030", "B 2.639 -0.051 -0.030", "B -1.364 -2.260 -0.030", "B 1.364 -2.260 -0.030", "B -2.639 -0.051 -0.030", "B -1.276 2.311 -0.030", "B -1.371 -0.792 -2.148", "B 0.000 1.583 -2.149", "B 0.000 1.488 2.216", "B 1.371 -0.792 -2.148", "B -1.289 -0.744 2.216", "B 1.289 -0.744 2.216"], "at_the_reference": ["Y 0.000 0.000 0.000", "N 0.000 0.000 1.970", "N 1.598 0.922 -0.716", "N 0.000 -1.845 -0.716", "N -1.598 0.922 -0.716", "B -1.288 -0.743 2.167", "B 1.288 -0.743 2.167", "B 0.000 1.487 2.167", "B 1.356 2.257 -0.078", "B 2.633 0.046 -0.078", "B -2.633 0.046 -0.078", "B -1.356 2.257 -0.078", "B -1.277 -2.303 -0.078", "B 1.277 -2.303 -0.078", "B 1.350 0.780 -2.189", "B 0.000 -1.559 -2.189", "B -1.350 0.780 -2.189"]}, "run_times": ["r²SCAN relaxation of the perfect crystal, in the DFT code (2 atoms): 6 s on 8 vCPUs (AMD EPYC).", "r²SCAN relaxation of a fault, with single points of it and of the perfect crystal, in the DFT code (22 atoms): 34 s on 16 vCPUs (AMD EPYC).", "a search of a guest's sites and forms on the learned potential PET-MAD (264 atoms): 327 s on 16 vCPUs (AMD EPYC).", "r²SCAN runs of the wide cell without a guest, in the DFT code, 2 runs (264 atoms): 23 to 66 s each on 16 vCPUs (AMD EPYC, Intel Xeon).", "r²SCAN relaxation and single point of a guest at one site, in the DFT code, 6 runs (264 atoms): 350 to 722 s each on 16 vCPUs (AMD EPYC, Intel Xeon).", "HSE06 single points on r²SCAN's structures, in the DFT code (264 atoms): 56 s on one H100.", "PBEsol search for the perfect crystal's volume, in the DFT code (2 atoms): 4 s on 8 vCPUs (AMD EPYC).", "PBEsol single points on r²SCAN's structures, in the DFT code, 3 runs (264 atoms): 74 to 113 s each on 16 vCPUs (AMD EPYC, Intel Xeon)."]}